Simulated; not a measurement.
{"series": "Nb clusters on bare MgO(100)", "what_changes": "the number of atoms", "about": "These values are gathered from the members' own records, and the series may have further members that aren't given here. A pair of members is compared in the methods that have both. The methods disagree on it if two put it in opposite orders, each by more than any stated margin, and it's otherwise too close to tell if one is within that margin. Signs are counted likewise. A percentage is null where the mean size is within the margin. Agreement between methods doesn't show that they're right.", "quantities": [{"quantity": "heaped less flat, for the whole cluster (positive if flat is lower), in eV", "methods_and_checks": ["Slab DFT in our DFT code, on the lowest flat and heaped clusters that a search with learned potentials and DFT found. Each semilocal method relaxed those, and any hybrid's or VASP's values are single points. A positive binding is a gain. One that breaks or much stretches a bond of the slab counts as reacted, and is used only where no other was found, or where most clusters react. A cluster is heaped if an atom sits on top of others, or stands over 1.2 Å above one and clearly further from the slab, so an upright one counts. Any other is called flat, and can be tilted, puckered or even three-dimensional. Either may be a saddle. This method missed our own marks against measurements. In r²SCAN+rVV10, dimers' binding on metals had a median error of 47% (0.09 eV; always guessing the measured median gives 34%), too strong in 6 of 14, with the right sign in 10 of 11 changes over 0.1 eV. Lone atoms' binding, nearly all on metals, had a median error of 26% (0.53 eV; always guessing the measured median gives 15%), too strong in 21 of 26, with the right sign in 48 of 62 changes over 0.1 eV. Whether the flat cluster of six is the lower gave the observed wetting in 50 of 59 pairs, and wrongly said 'wets' in 9 and 'does not wet' in 0, while guessing that metals alone are wetted gets 50. No nitride, silica or passivated face was among these. The search can miss a form's lowest cluster, and the slab, its mesh or a sheet's cell can be too small. A search of twice the effort from another seed, on 25 random pairs whose surface mostly stays intact, ended over 0.1 eV lower for 8 of 129 structures and as much higher for 1 (by at most 1.2 eV, or 11% of that one's binding against free atoms). It found 6 forms that the first hadn't, and missed 3. With a denser mesh (and a metal one layer thicker) or a wider sheet, the binding per atom of 12 clusters of four against free atoms moved by at most 0.09 eV (2%). Heaped less flat moved by at most 0.11 eV (10% of its mean size), but for one case whose new search missed the lowest heap, by 2.0 eV."], "members": [{"member": "2 atoms", "note": "Its own record lists doubts.", "r²SCAN+rVV10": 1.58, "HSE06+D3(BJ)": 1.7}, {"member": "4 atoms", "note": "Its own record lists doubts.", "r²SCAN+rVV10": 1.45, "PBEsol": 1.52, "rev-vdW-DF2": 1.27, "HSE06+D3(BJ)": 1.71}, {"member": "5 atoms", "note": "Its flat form's atoms differ in height by 1.0 Å, so that form isn't a level layer. Its own record lists doubts.", "r²SCAN+rVV10": -0.87, "PBEsol": -1.07, "rev-vdW-DF2": -0.99}, {"member": "6 atoms", "note": "Its own record lists doubts.", "r²SCAN+rVV10": -1.08, "PBEsol": -1.28, "rev-vdW-DF2": -1.27, "HSE06+D3(BJ)": -0.88}], "agreement": {"margin": 0.05, "all methods": {"on_each_member's_sign": {"agree": 4, "disagree": 0}, "on_each_pair's_order": {"agree": 4, "disagree": 0, "too_close_to_tell": 1}}, "HSE06+D3(BJ) against r²SCAN+rVV10": {"on_each_member's_sign": {"agree": 3, "disagree": 0}, "on_each_pair's_order": {"agree": 2, "disagree": 0, "too_close_to_tell": 1}, "mean_difference": 0.193, "mean_absolute_difference_as_percent_of_the_mean_size": 14.1, "mean_absolute_difference_in_changes_between_members_as_percent_of_their_mean_size": 5.3}, "PBEsol against r²SCAN+rVV10": {"on_each_member's_sign": {"agree": 3, "disagree": 0}, "on_each_pair's_order": {"agree": 3, "disagree": 0}, "mean_difference": -0.11, "mean_absolute_difference_as_percent_of_the_mean_size": 13.8, "mean_absolute_difference_in_changes_between_members_as_percent_of_their_mean_size": 10.7}, "rev-vdW-DF2 against r²SCAN+rVV10": {"on_each_member's_sign": {"agree": 3, "disagree": 0}, "on_each_pair's_order": {"agree": 3, "disagree": 0}, "mean_difference": -0.163, "mean_absolute_difference_as_percent_of_the_mean_size": 14.4, "mean_absolute_difference_in_changes_between_members_as_percent_of_their_mean_size": 2.8}}}, {"quantity": "binding of the last atom, against a lone adatom, in eV", "methods_and_checks": ["Slab DFT in our DFT code, on the lowest flat and heaped clusters that a search with learned potentials and DFT found. Each semilocal method relaxed those, and any hybrid's or VASP's values are single points. A positive binding is a gain. One that breaks or much stretches a bond of the slab counts as reacted, and is used only where no other was found, or where most clusters react. A cluster is heaped if an atom sits on top of others, or stands over 1.2 Å above one and clearly further from the slab, so an upright one counts. Any other is called flat, and can be tilted, puckered or even three-dimensional. Either may be a saddle. This method missed our own marks against measurements. In r²SCAN+rVV10, dimers' binding on metals had a median error of 47% (0.09 eV; always guessing the measured median gives 34%), too strong in 6 of 14, with the right sign in 10 of 11 changes over 0.1 eV. Lone atoms' binding, nearly all on metals, had a median error of 26% (0.53 eV; always guessing the measured median gives 15%), too strong in 21 of 26, with the right sign in 48 of 62 changes over 0.1 eV. Whether the flat cluster of six is the lower gave the observed wetting in 50 of 59 pairs, and wrongly said 'wets' in 9 and 'does not wet' in 0, while guessing that metals alone are wetted gets 50. No nitride, silica or passivated face was among these. The search can miss a form's lowest cluster, and the slab, its mesh or a sheet's cell can be too small. A search of twice the effort from another seed, on 25 random pairs whose surface mostly stays intact, ended over 0.1 eV lower for 8 of 129 structures and as much higher for 1 (by at most 1.2 eV, or 11% of that one's binding against free atoms). It found 6 forms that the first hadn't, and missed 3. With a denser mesh (and a metal one layer thicker) or a wider sheet, the binding per atom of 12 clusters of four against free atoms moved by at most 0.09 eV (2%). Heaped less flat moved by at most 0.11 eV (10% of its mean size), but for one case whose new search missed the lowest heap, by 2.0 eV."], "members": [{"member": "2 atoms", "note": "Its own record lists doubts.", "r²SCAN+rVV10": 3.07, "PBEsol": 4.58, "rev-vdW-DF2": 4.34, "HSE06+D3(BJ)": 3.02}, {"member": "3 atoms", "note": "Its own record lists doubts.", "r²SCAN+rVV10": 2.42, "PBEsol": 3.25, "rev-vdW-DF2": 2.99}, {"member": "4 atoms", "note": "Its own record lists doubts.", "r²SCAN+rVV10": 4.26, "PBEsol": 5.25, "rev-vdW-DF2": 4.87}, {"member": "5 atoms", "note": "Its flat form's atoms differ in height by 1.0 Å, so that form isn't a level layer. Its own record lists doubts.", "r²SCAN+rVV10": 2.83, "PBEsol": 3.8, "rev-vdW-DF2": 3.64}, {"member": "6 atoms", "note": "Its own record lists doubts.", "r²SCAN+rVV10": 3.76, "PBEsol": 4.68, "rev-vdW-DF2": 4.37}], "agreement": {"margin": 0.05, "all methods": {"on_each_member's_sign": {"agree": 5, "disagree": 0}, "on_each_pair's_order": {"agree": 9, "disagree": 0, "too_close_to_tell": 1}}, "PBEsol against r²SCAN+rVV10": {"on_each_member's_sign": {"agree": 5, "disagree": 0}, "on_each_pair's_order": {"agree": 10, "disagree": 0}, "mean_difference": 1.04, "mean_absolute_difference_as_percent_of_the_mean_size": 31.9, "mean_absolute_difference_in_changes_between_members_as_percent_of_their_mean_size": 31.0}, "rev-vdW-DF2 against r²SCAN+rVV10": {"on_each_member's_sign": {"agree": 5, "disagree": 0}, "on_each_pair's_order": {"agree": 9, "disagree": 0, "too_close_to_tell": 1}, "mean_difference": 0.774, "mean_absolute_difference_as_percent_of_the_mean_size": 23.7, "mean_absolute_difference_in_changes_between_members_as_percent_of_their_mean_size": 34.7}}}, {"quantity": "energy per atom over the bulk metal, in eV", "methods_and_checks": ["Slab DFT in our DFT code, on the lowest flat and heaped clusters that a search with learned potentials and DFT found. Each semilocal method relaxed those, and any hybrid's or VASP's values are single points. A positive binding is a gain. One that breaks or much stretches a bond of the slab counts as reacted, and is used only where no other was found, or where most clusters react. A cluster is heaped if an atom sits on top of others, or stands over 1.2 Å above one and clearly further from the slab, so an upright one counts. Any other is called flat, and can be tilted, puckered or even three-dimensional. Either may be a saddle. This method missed our own marks against measurements. In r²SCAN+rVV10, dimers' binding on metals had a median error of 47% (0.09 eV; always guessing the measured median gives 34%), too strong in 6 of 14, with the right sign in 10 of 11 changes over 0.1 eV. Lone atoms' binding, nearly all on metals, had a median error of 26% (0.53 eV; always guessing the measured median gives 15%), too strong in 21 of 26, with the right sign in 48 of 62 changes over 0.1 eV. Whether the flat cluster of six is the lower gave the observed wetting in 50 of 59 pairs, and wrongly said 'wets' in 9 and 'does not wet' in 0, while guessing that metals alone are wetted gets 50. No nitride, silica or passivated face was among these. The search can miss a form's lowest cluster, and the slab, its mesh or a sheet's cell can be too small. A search of twice the effort from another seed, on 25 random pairs whose surface mostly stays intact, ended over 0.1 eV lower for 8 of 129 structures and as much higher for 1 (by at most 1.2 eV, or 11% of that one's binding against free atoms). It found 6 forms that the first hadn't, and missed 3. With a denser mesh (and a metal one layer thicker) or a wider sheet, the binding per atom of 12 clusters of four against free atoms moved by at most 0.09 eV (2%). Heaped less flat moved by at most 0.11 eV (10% of its mean size), but for one case whose new search missed the lowest heap, by 2.0 eV."], "members": [{"member": "2 atoms", "note": "Its own record lists doubts.", "r²SCAN+rVV10": 3.56, "PBEsol": 3.68, "rev-vdW-DF2": 3.52}, {"member": "3 atoms", "note": "Its own record lists doubts.", "r²SCAN+rVV10": 3.27, "PBEsol": 3.36, "rev-vdW-DF2": 3.25}, {"member": "4 atoms", "note": "Its own record lists doubts.", "r²SCAN+rVV10": 2.66, "PBEsol": 2.7, "rev-vdW-DF2": 2.64}, {"member": "5 atoms", "note": "Its flat form's atoms differ in height by 1.0 Å, so that form isn't a level layer. Its own record lists doubts.", "r²SCAN+rVV10": 2.58, "PBEsol": 2.59, "rev-vdW-DF2": 2.52}, {"member": "6 atoms", "note": "Its own record lists doubts.", "r²SCAN+rVV10": 2.37, "PBEsol": 2.37, "rev-vdW-DF2": 2.32}], "agreement": {"margin": 0.04, "all methods": {"on_each_member's_sign": {"agree": 5, "disagree": 0}, "on_each_pair's_order": {"agree": 10, "disagree": 0}}, "PBEsol against r²SCAN+rVV10": {"on_each_member's_sign": {"agree": 5, "disagree": 0}, "on_each_pair's_order": {"agree": 10, "disagree": 0}, "mean_difference": 0.052, "mean_absolute_difference_as_percent_of_the_mean_size": 1.8, "mean_absolute_difference_in_changes_between_members_as_percent_of_their_mean_size": 10.4}, "rev-vdW-DF2 against r²SCAN+rVV10": {"on_each_member's_sign": {"agree": 5, "disagree": 0}, "on_each_pair's_order": {"agree": 10, "disagree": 0}, "mean_difference": -0.038, "mean_absolute_difference_as_percent_of_the_mean_size": 1.3, "mean_absolute_difference_in_changes_between_members_as_percent_of_their_mean_size": 3.6}}}]}